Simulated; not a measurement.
{"material": "I4₁/amd Mo₂N(001) on Fddd Ag₂SeO₄(001)", "family": "metals on semiconductors and insulators", "design": {"substrate": "Ag2SeO4", "film": "Mo2N", "fit": 1}, "method": "One abrupt interface between two stoichiometric slabs in vacuum, at 0 K, with the film strained to the substrate. Indices are on the axes of each space group's standard setting. Each crystal was relaxed beforehand in r²SCAN+rVV10 in VASP. The learned potential PET-MAD ranked its faces and endings, and with D3 chose the arrangement, and but for magnetic metals and some other magnets set the film's thinning and inner displacements and each slab's far face, which DFT holds as they are. r²SCAN+rVV10 in our DFT code (PAW, 480 eV, dipole correction) relaxed up to 6 Å on each side of the interface, and the same atoms of each slab alone, for up to three pairs of endings. The values are those of the pair with the highest work of separation less the cost of its two cuts, which is the potential's less what the bare slabs gain in DFT. Band edges are those of the unstrained bulk crystals in HSE06, plus any spin–orbit shift from r²SCAN in VASP, lined up by the atoms' potentials in each slab's middle, and followed to the interface along any field there.", "check_against_measurements": {"summary": "The barriers were compared with published measurements on 249 pairs, whatever face was measured and with a pair's two barriers related by its measured gap, and were 0.45 eV off for electrons and 0.53 for holes (root mean square), with the largest misses on wide gaps. Their differences between two substrates under one metal beat predicting none, though for electrons only narrowly without the gaps of over 5 eV, but those between two metals on one substrate didn't: they were 0.44 eV off against 0.38, though 70% of those measured at 0.2 eV or more had the right sign. The works were compared with those of 62 pairs, mostly from liquid drops on ceramics or glass and then raised by 28% (the median by which the solid metals' calculated surface energies exceed their liquids' measured surface tensions), and were 0.76 J/m² too high on average, most of all on nitrides, SiC and diamond, and their differences were worse than predicting none (1.04 against 0.54 J/m²). The dipole is unchecked. Where two metals' barriers were calculated to differ by 0.65 eV or more, the measured difference was typically a third of that, so a ranking of metals is the calculation's, and may not hold in real contacts. The 25 electron barriers that were calculated at 0.6 eV or less, with 1.5 eV or more for holes, were 0.5 eV too low on average. About a fifth of the library was added after this comparison: most of its magnets, ordered alloys and semimetals, every crystal of over 24 atoms, and those with Pr, Nd or a noble gas. Eleven electron barriers with those metals, seven of them Cr's, were then 0.77 eV off, or 0.43 without Cr on BN, which was 2.2 eV too low. Three more were stopped unfinished.", "properties": {"electron barrier": {"bar": "missed, with an error in a change of substrate of 0.63 eV, against a bar of 0.40 and 1.31 for predicting no change", "least_change_taken_as_resolved": "0.65 eV"}, "hole barrier": {"bar": "missed, with an error in a change of substrate of 0.80 eV, against a bar of 0.40 and 1.71 for predicting no change", "least_change_taken_as_resolved": "0.8 eV"}}, "failed": {"a barrier's change between two metals on one substrate": "an error of 0.44 eV, against a bar of 0.40 and 0.38 for predicting no change", "work of separation": "an error in a change of 1.04 J/m², against a bar of 0.45 and 0.54 for predicting no change"}}, "known_limit": "Against measurements of liquid metals on crystals with a gap, this method's works of separation did worse than predicting no change. They are those of ideal, clean faces, and can be many times the measured ones, above all on diamond, SiC and nitrides. Our DFT code often warns that a k-mesh, which is shifted off Γ, lacks the crystal's symmetry. For 107 bulk crystals with that warning, the HSE06 gaps were within 0.1 eV of VASP's. Its effect on the slabs is untested.", "warnings": ["Nothing tests how far the two crystals would react in time, or whether this interface could be grown. Other faces, endings or oxygen contents can give very different values."], "caution": "Some of these results are doubtful; see the notes after them.", "substrate": {"formula": "Ag2SeO4", "space_group": "Fddd", "lattice_lengths_A": [5.957, 10.39, 12.924], "face": "(001)", "cells_in_the_ending": 1, "outer_planes_before_relaxing": "O₂, Ag₂Se at 1.0 Å, O₂ at 1.9 Å", "on_the_relaxed_bare_face": "each element's outermost atom lies at a depth of 0.0 Å for O, 0.9 Å for Se and 1.0 Å for Ag", "hse06_gap_eV": 2.03, "r2scan_rvv10_gap_without_spin_orbit_coupling_eV": 0.72, "spin_orbit_coupling_included": true, "bare_ionisation_energy_eV": 7.26, "bare_electron_affinity_eV": 5.23}, "film": {"formula": "Mo2N", "space_group": "I4_1/amd", "lattice_lengths_A": [4.255, 4.255, 7.913], "face": "(001)", "cells_in_the_ending": 1, "outer_planes_before_relaxing": "Mo₂N, Mo₂N at 2.1 Å", "on_the_relaxed_bare_face": "each element's outermost atom lies at a depth of 0.0 Å for N and 0.3 Å for Mo", "note": "The lattice lengths are the unstrained crystal's, and the bare levels the strained film's.", "bare_work_function_eV": 3.65}, "fit": "5 cells of Mo₂N(001) on 3 of Ag₂SeO₄(001), with [110] along [110], in 92.8 Å² and 237 atoms; the film is strained by +3.1% and −0.5% in the plane and +0.3% along its normal", "values": {"electron_barrier_eV": 0.37, "hole_barrier_eV": 1.66, "work_of_separation_J_per_m2": 2.24, "shortest_distance_across_A": 1.76, "interface_dipole_eV": -1.94}, "standard_errors": {"electron_barrier_eV": 0.2, "hole_barrier_eV": 0.2, "interface_dipole_eV": 0.2}, "definitions": {"electron_barrier_eV": "The substrate's conduction edge less the Fermi level.", "hole_barrier_eV": "The Fermi level less the substrate's valence edge.", "work_of_separation_J_per_m2": "The energy to part the interface into two relaxed slabs, with the film still strained.", "shortest_distance_across_A": "The shortest distance between an atom of the substrate and one of the film.", "interface_dipole_eV": "How far joining raises the film's levels against the substrate's, from where a common vacuum level puts them.", "standard_errors": "Rough allowances for tied endings, a field in a slab, charge in r²SCAN's bands or a semimetal's gap on the k-mesh. They aren't statistical, and leave out the method's own error."}, "search": ["the learned potential PET-MAD, with D3's dispersion, relaxed 32 placings, and has a work of separation of 2.12 J/m² for this one", "Ag₂SeO₄ ends, before relaxing and in one cell of its face, in O₂, Ag₂Se at 1.0 Å, O₂ at 1.9 Å", "Mo₂N ends, before relaxing and in one cell of its face, in Mo₂N, Mo₂N at 2.1 Å"], "other_endings": [], "bonding": "shortest distance across 1.76 Å (Mo–O, the film's atom first); contacts within 1.17 times their covalent radii and 0.7 Å of both atoms' shortest: Mo–O 6.5 per nm² at 1.76–2.19 Å, Mo–Ag 6.5 per nm² at 2.79–3.10 Å", "structure": {"cell_A": [[2.979, 5.195, 0.0], [-14.893, 5.195, 0.0], [0.0, 0.0, 48.0]], "symbols": "O O Ag Ag Se O O O O Ag Ag Se O O O O Ag Ag Se O O O O Ag Ag Se O O O O Ag Ag Se O O O O Ag Ag Se O O O O Ag Ag Se O O O O Ag Ag Se O O O O Ag Ag Se O O O O Ag Ag Se O O O O Ag Ag Se O O O O Ag Ag Se O O O O Ag Ag Se O O O O Ag Ag Se O O O O Ag Ag Se O O O O Ag Ag Se O O O O Ag Ag Se O O O O Ag Ag Se O O O O Ag Ag Se O O O O Ag Ag Se O O O O Ag Ag Se O O Mo N Mo Mo N Mo Mo N Mo Mo N Mo Mo N Mo Mo N Mo Mo N Mo Mo N Mo Mo N Mo Mo N Mo Mo N Mo Mo N Mo Mo N Mo Mo N Mo Mo N Mo Mo N Mo Mo N Mo Mo N Mo Mo N Mo Mo N Mo Mo N Mo Mo N Mo Mo N Mo Mo N Mo Mo N Mo Mo N Mo Mo N Mo Mo N Mo Mo N Mo Mo N Mo", "substrate_atoms": 147, "positions_from_the_learned_potential_A": [[-9.88, 4.18, 7.32], [-8.0, 6.23, 7.32], [-8.86, 8.54, 8.31], [-6.03, 7.07, 8.31], [-8.94, 5.2, 8.22], [-3.96, 6.18, 9.16], [-10.94, 9.42, 9.16], [-6.5, 6.81, 10.64], [-8.39, 8.78, 10.65], [-10.48, 9.66, 11.51], [-4.42, 5.93, 11.51], [-7.45, 7.79, 11.58], [-9.49, 3.59, 12.53], [-8.38, 6.8, 12.53], [-9.87, 9.4, 13.85], [-5.02, 6.19, 13.85], [-8.94, 3.3, 14.8], [-8.94, 7.09, 14.8], [-5.96, 5.2, 14.8], [-6.89, 6.19, 15.76], [-10.98, 4.2, 15.76], [-9.49, 6.8, 17.08], [-8.38, 3.59, 17.08], [-10.43, 4.49, 18.03], [-7.45, 5.9, 18.03], [-10.43, 7.79, 18.03], [-9.49, 8.79, 18.99], [-5.4, 6.8, 18.99], [-9.87, 4.2, 20.31], [-8.0, 6.19, 20.31], [-8.94, 8.5, 21.26], [-5.96, 7.09, 21.26], [-8.94, 5.2, 21.26], [-3.91, 6.19, 22.22], [-10.98, 9.4, 22.22], [-6.51, 6.8, 23.54], [-8.38, 8.79, 23.54], [-10.53, 9.6, 24.55], [-4.42, 5.95, 24.52], [-7.4, 7.83, 24.48], [-9.39, 3.58, 25.41], [-8.37, 6.91, 25.47], [-12.99, 5.69, 27.06], [-5.71, 6.24, 26.67], [-9.1, 3.19, 27.89], [-8.85, 7.81, 27.53], [-6.49, 5.14, 27.6], [-7.73, 5.86, 28.51], [-11.34, 4.6, 28.85], [2.04, 4.18, 7.32], [-13.95, 6.23, 7.32], [0.07, 3.35, 8.31], [-11.99, 7.07, 8.31], [-0.0, 0.01, 8.22], [-9.92, 6.18, 9.16], [-2.0, 4.22, 9.16], [-12.46, 6.81, 10.64], [0.54, 3.59, 10.65], [-1.54, 4.46, 11.51], [-10.38, 5.93, 11.51], [1.49, 2.6, 11.58], [-12.47, 8.79, 12.53], [0.55, 1.6, 12.53], [-0.94, 4.2, 13.85], [-10.98, 6.19, 13.85], [-11.91, 8.5, 14.8], [0.0, 1.89, 14.8], [-11.91, 5.2, 14.8], [-12.85, 6.19, 15.76], [0.94, 4.2, 15.76], [-0.55, 1.6, 17.08], [-11.36, 8.79, 17.08], [1.49, 4.49, 18.03], [-13.4, 5.9, 18.03], [-1.49, 2.6, 18.03], [-0.55, 3.59, 18.99], [-11.36, 6.8, 18.99], [2.04, 4.2, 20.31], [-13.96, 6.19, 20.31], [-0.0, 3.3, 21.26], [-11.91, 7.09, 21.26], [0.0, 0.0, 21.26], [-9.87, 6.19, 22.22], [-2.04, 4.2, 22.22], [-12.47, 6.8, 23.54], [0.55, 3.59, 23.54], [-1.5, 4.46, 24.45], [-10.43, 6.01, 24.42], [1.45, 2.56, 24.49], [-12.43, 8.56, 25.53], [0.37, 1.6, 25.3], [-0.86, 4.17, 26.67], [-10.26, 5.74, 26.7], [-11.62, 9.68, 28.62], [-0.24, 1.9, 27.73], [-11.5, 5.87, 27.72], [-11.18, 7.3, 28.58], [0.81, 3.66, 28.64], [-3.92, 4.18, 7.32], [-2.04, 6.23, 7.32], [-5.88, 3.35, 8.31], [-3.05, 1.87, 8.31], [-2.98, 5.2, 8.22], [-0.98, 0.99, 9.16], [-7.96, 4.22, 9.16], [-3.52, 1.61, 10.64], [-5.42, 3.59, 10.65], [-7.5, 4.46, 11.51], [-1.44, 0.74, 11.51], [-4.47, 2.6, 11.58], [-3.53, 3.59, 12.53], [-2.43, 6.8, 12.53], [-6.89, 4.2, 13.85], [-2.04, 0.99, 13.85], [-2.98, 3.3, 14.8], [-2.98, 7.09, 14.8], [-0.0, 5.2, 14.8], [-0.94, 6.19, 15.76], [-5.02, 4.2, 15.76], [-3.53, 6.8, 17.08], [-2.43, 3.59, 17.08], [-4.47, 4.49, 18.03], [-1.49, 5.9, 18.03], [-4.47, 7.79, 18.03], [-6.51, 3.59, 18.99], [-2.43, 1.6, 18.99], [-3.91, 4.2, 20.31], [-2.04, 6.19, 20.31], [-5.96, 3.3, 21.26], [-2.98, 1.89, 21.26], [-2.98, 5.2, 21.26], [-0.94, 0.99, 22.22], [-8.0, 4.2, 22.22], [-3.53, 1.6, 23.54], [-5.4, 3.59, 23.54], [-7.43, 4.52, 24.44], [-1.59, 0.62, 24.5], [-4.48, 2.59, 24.51], [-3.54, 3.58, 25.47], [-2.43, 6.82, 25.51], [-7.07, 3.85, 26.79], [1.35, 5.62, 26.88], [-3.11, 4.86, 27.51], [-5.15, 2.0, 28.49], [0.03, 5.07, 27.76], [-2.56, 2.89, 28.75], [-5.33, 4.56, 28.68], [-3.63, 4.75, 40.41], [-2.96, 2.68, 40.68], [-5.02, 2.03, 40.35], [-5.65, 4.19, 38.68], [-3.53, 4.65, 38.43], [-4.12, 6.77, 38.54], [-5.04, 2.08, 36.54], [-5.63, 4.13, 36.59], [-3.56, 4.73, 36.37], [-2.95, 2.62, 34.73], [-5.09, 2.23, 34.51], [-1.5, 5.31, 34.54], [-3.59, 4.78, 32.67], [-2.98, 2.72, 32.68], [-5.02, 2.19, 32.43], [-5.6, 4.26, 30.77], [-3.55, 4.78, 30.62], [-4.04, 6.88, 30.69], [-8.99, 7.87, 40.41], [-8.32, 5.8, 40.68], [-10.38, 5.15, 40.35], [-11.01, 7.31, 38.68], [-8.9, 7.76, 38.43], [-12.46, 4.69, 38.54], [-10.41, 5.19, 36.54], [-10.99, 7.25, 36.59], [-8.92, 7.84, 36.37], [-8.32, 5.73, 34.74], [-10.44, 5.34, 34.49], [-6.87, 8.45, 34.54], [-8.97, 7.89, 32.54], [-8.37, 5.84, 32.67], [-10.38, 5.25, 32.38], [-11.1, 7.42, 30.74], [-8.91, 7.71, 30.46], [-12.45, 4.53, 30.66], [-7.8, 3.71, 40.41], [-4.15, 6.84, 40.68], [-6.21, 6.19, 40.35], [-6.84, 8.35, 38.68], [-7.7, 3.61, 38.43], [-8.29, 5.73, 38.54], [-6.24, 6.23, 36.54], [-6.82, 8.29, 36.59], [-7.73, 3.69, 36.37], [-4.14, 6.75, 34.72], [-6.28, 6.39, 34.49], [-5.66, 4.31, 34.55], [-7.79, 3.76, 32.52], [-4.21, 6.91, 32.68], [-6.27, 6.34, 32.38], [-6.88, 8.41, 30.69], [-7.73, 3.63, 30.4], [-8.17, 5.67, 30.6], [0.54, 5.79, 40.41], [1.21, 3.72, 40.68], [-0.85, 3.07, 40.35], [-1.48, 5.23, 38.68], [0.64, 5.69, 38.43], [-2.93, 2.61, 38.54], [-0.87, 3.11, 36.54], [-1.46, 5.17, 36.59], [0.61, 5.77, 36.37], [1.21, 3.65, 34.75], [-0.92, 3.26, 34.49], [-0.32, 1.18, 34.55], [0.6, 5.79, 32.61], [1.17, 3.75, 32.72], [-0.88, 3.19, 32.38], [-1.54, 5.48, 30.77], [0.59, 5.79, 30.55], [-2.86, 2.68, 30.47], [-13.16, 6.83, 40.41], [-12.49, 4.76, 40.68], [-11.57, 9.3, 40.35], [-0.29, 1.08, 38.68], [-13.07, 6.73, 38.43], [1.24, 3.65, 38.54], [-11.6, 9.35, 36.54], [-0.26, 1.01, 36.59], [-13.09, 6.8, 36.37], [-12.49, 4.7, 34.72], [-11.63, 9.49, 34.51], [-11.03, 7.39, 34.54], [-13.12, 6.88, 32.61], [-12.54, 4.82, 32.65], [-11.63, 9.42, 32.43], [-0.27, 1.09, 30.78], [-13.13, 6.77, 30.56], [1.22, 3.74, 30.65]], "relaxed_positions_A": [[-9.88, 4.18, 7.32], [-8.0, 6.23, 7.32], [-8.86, 8.54, 8.31], [-6.03, 7.07, 8.31], [-8.94, 5.2, 8.22], [-3.96, 6.18, 9.16], [-10.94, 9.42, 9.16], [-6.5, 6.81, 10.64], [-8.39, 8.78, 10.65], [-10.48, 9.66, 11.51], [-4.42, 5.93, 11.51], [-7.45, 7.79, 11.58], [-9.49, 3.59, 12.53], [-8.38, 6.8, 12.53], [-9.87, 9.4, 13.85], [-5.02, 6.19, 13.85], [-8.94, 3.3, 14.8], [-8.94, 7.09, 14.8], [-5.96, 5.2, 14.8], [-6.89, 6.19, 15.76], [-10.98, 4.2, 15.76], [-9.49, 6.8, 17.08], [-8.38, 3.59, 17.08], [-10.43, 4.49, 18.03], [-7.45, 5.9, 18.03], [-10.43, 7.79, 18.03], [-9.49, 8.79, 18.99], [-5.4, 6.8, 18.99], [-9.87, 4.2, 20.31], [-8.0, 6.19, 20.31], [-8.94, 8.5, 21.26], [-5.96, 7.09, 21.26], [-8.94, 5.2, 21.26], [-3.91, 6.19, 22.22], [-10.98, 9.4, 22.22], [-6.51, 6.8, 23.54], [-8.38, 8.79, 23.54], [-10.53, 9.64, 24.57], [-4.48, 5.92, 24.55], [-7.41, 7.82, 24.48], [-9.43, 3.54, 25.44], [-8.39, 6.9, 25.45], [-13.02, 5.81, 27.19], [-5.83, 6.03, 26.64], [-8.68, 2.62, 28.26], [-8.56, 7.81, 27.55], [-6.61, 4.97, 27.63], [-7.92, 5.64, 28.47], [-11.32, 4.59, 28.81], [2.04, 4.18, 7.32], [-13.95, 6.23, 7.32], [0.07, 3.35, 8.31], [-11.99, 7.07, 8.31], [-0.0, 0.01, 8.22], [-9.92, 6.18, 9.16], [-2.0, 4.22, 9.16], [-12.46, 6.81, 10.64], [0.54, 3.59, 10.65], [-1.54, 4.46, 11.51], [-10.38, 5.93, 11.51], [1.49, 2.6, 11.58], [-12.47, 8.79, 12.53], [0.55, 1.6, 12.53], [-0.94, 4.2, 13.85], [-10.98, 6.19, 13.85], [-11.91, 8.5, 14.8], [0.0, 1.89, 14.8], [-11.91, 5.2, 14.8], [-12.85, 6.19, 15.76], [0.94, 4.2, 15.76], [-0.55, 1.6, 17.08], [-11.36, 8.79, 17.08], [1.49, 4.49, 18.03], [-13.4, 5.9, 18.03], [-1.49, 2.6, 18.03], [-0.55, 3.59, 18.99], [-11.36, 6.8, 18.99], [2.04, 4.2, 20.31], [-13.96, 6.19, 20.31], [0.0, 3.3, 21.26], [-11.91, 7.09, 21.26], [0.0, 0.0, 21.26], [-9.87, 6.19, 22.22], [-2.04, 4.2, 22.22], [-12.47, 6.8, 23.54], [0.55, 3.59, 23.54], [-1.54, 4.41, 24.47], [-10.43, 5.95, 24.4], [1.46, 2.56, 24.49], [-12.45, 8.59, 25.51], [0.39, 1.59, 25.29], [-0.81, 4.21, 26.66], [-10.34, 5.81, 26.63], [-11.57, 9.7, 28.76], [-0.25, 1.96, 27.76], [-11.49, 5.92, 27.74], [-11.09, 7.31, 28.64], [0.81, 3.69, 28.63], [-3.92, 4.18, 7.32], [-2.04, 6.23, 7.32], [-5.88, 3.35, 8.31], [-3.05, 1.87, 8.31], [-2.98, 5.2, 8.22], [-0.98, 0.99, 9.16], [-7.96, 4.22, 9.16], [-3.52, 1.61, 10.64], [-5.42, 3.59, 10.65], [-7.5, 4.46, 11.51], [-1.44, 0.74, 11.51], [-4.47, 2.6, 11.58], [-3.53, 3.59, 12.53], [-2.43, 6.8, 12.53], [-6.89, 4.2, 13.85], [-2.04, 0.99, 13.85], [-2.98, 3.3, 14.8], [-2.98, 7.09, 14.8], [0.0, 5.2, 14.8], [-0.94, 6.19, 15.76], [-5.02, 4.2, 15.76], [-3.53, 6.8, 17.08], [-2.43, 3.59, 17.08], [-4.47, 4.49, 18.03], [-1.49, 5.9, 18.03], [-4.47, 7.79, 18.03], [-6.51, 3.59, 18.99], [-2.43, 1.6, 18.99], [-3.91, 4.2, 20.31], [-2.04, 6.19, 20.31], [-5.96, 3.3, 21.26], [-2.98, 1.89, 21.26], [-2.98, 5.2, 21.26], [-0.94, 0.99, 22.22], [-8.0, 4.2, 22.22], [-3.53, 1.6, 23.54], [-5.4, 3.59, 23.54], [-7.48, 4.49, 24.49], [-1.62, 0.62, 24.53], [-4.5, 2.57, 24.5], [-3.58, 3.51, 25.5], [-2.47, 6.76, 25.43], [-7.08, 3.65, 26.8], [1.43, 5.63, 26.91], [-3.17, 4.91, 27.48], [-5.23, 1.99, 28.6], [0.07, 5.11, 27.76], [-2.86, 2.9, 28.71], [-5.44, 4.45, 28.74], [-3.59, 4.81, 40.45], [-2.92, 2.74, 40.73], [-4.98, 2.09, 40.4], [-5.61, 4.25, 38.73], [-3.5, 4.71, 38.47], [-4.08, 6.83, 38.58], [-5.01, 2.14, 36.58], [-5.59, 4.19, 36.64], [-3.52, 4.79, 36.41], [-2.93, 2.72, 34.72], [-5.02, 2.21, 34.52], [-1.47, 5.3, 34.55], [-3.48, 4.83, 32.76], [-2.92, 2.72, 32.64], [-4.96, 2.17, 32.42], [-5.57, 4.34, 30.85], [-3.55, 4.84, 30.71], [-4.1, 6.99, 30.68], [-8.95, 7.93, 40.45], [-8.28, 5.86, 40.73], [-10.34, 5.21, 40.4], [-10.97, 7.37, 38.73], [-8.86, 7.83, 38.47], [-12.42, 4.75, 38.58], [-10.37, 5.25, 36.58], [-10.95, 7.31, 36.64], [-8.88, 7.9, 36.41], [-8.29, 5.82, 34.77], [-10.38, 5.32, 34.5], [-6.83, 8.45, 34.55], [-8.9, 7.94, 32.58], [-8.3, 5.86, 32.71], [-10.33, 5.34, 32.39], [-11.04, 7.39, 30.78], [-8.85, 7.79, 30.49], [-12.37, 4.61, 30.67], [-7.76, 3.77, 40.45], [-4.11, 6.9, 40.73], [-6.17, 6.25, 40.4], [-6.8, 8.41, 38.73], [-7.67, 3.67, 38.47], [-8.25, 5.79, 38.58], [-6.2, 6.29, 36.58], [-6.78, 8.35, 36.64], [-7.69, 3.75, 36.41], [-4.11, 6.83, 34.76], [-6.23, 6.37, 34.51], [-5.59, 4.32, 34.56], [-7.72, 3.75, 32.63], [-4.13, 6.9, 32.71], [-6.24, 6.44, 32.41], [-6.79, 8.44, 30.77], [-7.69, 3.78, 30.54], [-8.17, 5.79, 30.64], [0.58, 5.85, 40.45], [1.25, 3.78, 40.73], [-0.81, 3.13, 40.4], [-1.44, 5.29, 38.73], [0.67, 5.75, 38.47], [-2.89, 2.67, 38.58], [-0.84, 3.18, 36.58], [-1.42, 5.23, 36.64], [0.65, 5.83, 36.41], [1.26, 3.69, 34.78], [-0.84, 3.23, 34.5], [-0.24, 1.17, 34.55], [0.66, 5.79, 32.61], [1.25, 3.74, 32.74], [-0.87, 3.3, 32.39], [-1.55, 5.46, 30.8], [0.65, 5.84, 30.51], [-2.85, 2.64, 30.46], [-13.12, 6.89, 40.45], [-12.45, 4.82, 40.73], [-11.53, 9.36, 40.4], [-0.25, 1.14, 38.73], [-13.03, 6.79, 38.47], [1.28, 3.71, 38.58], [-11.56, 9.41, 36.58], [-0.23, 1.07, 36.64], [-13.06, 6.86, 36.41], [-12.46, 4.79, 34.76], [-11.57, 9.47, 34.5], [-10.98, 7.39, 34.55], [-13.08, 6.86, 32.68], [-12.48, 4.81, 32.7], [-11.61, 9.52, 32.41], [-0.21, 1.23, 30.77], [-13.06, 6.86, 30.62], [1.18, 3.84, 30.66]], "largest_force_eV_per_A": 0.078}, "notes_on_the_results": {"warnings": ["The Fermi level has reached r²SCAN's own conduction band, whose carriers hold it back, so the barriers are less sure. The edges are read just behind the relaxed atoms.", "The joined cell has rearranged, moving an atom of O in Ag₂SeO₄ by 2.2 Å, and another search could end elsewhere.", "The crystals have begun to react or mix, and the values include that. These atoms have lost at least half of their shortest bonds to their own crystal, and are bonded to the other: 1 O of Ag₂SeO₄ (from Se to Mo)."]}, "run_times": ["structure search with the learned potential PET-MAD and D3 (237 atoms): 714 s on 16 vCPUs (AMD EPYC).", "r²SCAN+rVV10 potentials and edges of a bulk crystal in our DFT code (14 atoms): 7 s on 16 vCPUs (AMD EPYC).", "HSE06 band edges of a bulk crystal in our DFT code (14 atoms): 20 s on 16 vCPUs (AMD EPYC).", "r²SCAN+rVV10 relaxation of a slab in our DFT code, 4 runs (90 to 237 atoms): 239 to 3,874 s each on 16 vCPUs (Intel Xeon).", "r²SCAN+rVV10 single point of a slab in our DFT code (237 atoms): 308 s on 60 vCPUs (Intel Xeon).", "r²SCAN+rVV10 single point of a slab in our DFT code, 2 runs (90 to 147 atoms): 100 to 258 s each on 16 vCPUs (Intel Xeon)."]}